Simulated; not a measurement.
{"formula": "EuCuP2O7", "space_group": "P-1", "property": "magnetic ground state among collinear orders", "method": {"name": "r²SCAN", "program": "dft", "known_error": "On compounds whose moments are Eu's in our tests, it told rightly whether a magnet has a net moment or is an antiferromagnet in 40 of 65, gave a net moment to 25 of the 51 antiferromagnets, and gave moments to all 6 that have no magnetic order. Its competing phases and elements may have used any of our builds. Put on one zero, their energies agreed within 0.13 meV per atom in nine of ten, but about one magnetic run in fifty ended in another state."}, "notes": ["The moments are spins alone, and a site's is that within a sphere whose radius is about 0.4 of its atom's shortest bond.", "A label such as O2 counts that element's sites, in the structure's order.", "The polarisation is averaged over about 0.1 eV.", "Eu's filled 4f levels lie too high, and can add states of one spin at the Fermi level, so the polarisation may be far too large.", "r²SCAN puts Eu's filled 4f levels too high, which narrows the gap of a compound of divalent Eu or closes it, and its volume can be 5% too small.", "Without a U, r²SCAN can turn an insulating oxide or halide with moments into a metal.", "r²SCAN can give a metal moments that are too large, or that the real one lacks, and can choose the wrong order."], "caution": "Some of these results are doubtful; see the notes after them.", "values": {"magnetic_order": "ferrimagnetic", "kind_of_order_is_decided_in_this_method": false, "net_moment_μB_per_formula_unit": 6.0, "magnetisation_T": 0.54, "site_moments_μB": {"Eu": 6.42, "Cu": -0.47, "O2": -0.03, "O6": -0.03, "O7": -0.03}, "spin_polarisation_at_fermi_level_percent": 100, "whole_band_gap_of_the_insulating_spin_eV": 4.38, "list_of_orders": [{"order": "the ground state's order (spins opposed in none of the Cu–Cu pairs at 3.18 Å, none at 5.41 Å, none at 5.91 Å and all of the Cu–Eu pairs at 3.64 Å)", "energy_meV_per_magnetic_atom": -3.6}, {"order": "spins opposed in all of the Cu–Cu pairs at 3.18 Å, all at 5.41 Å, none at 5.91 Å and all of the Cu–Eu pairs at 3.64 Å", "energy_meV_per_magnetic_atom": -2.8}, {"order": "spins opposed in none of the Cu–Cu pairs at 3.18 Å, none at 5.41 Å, all at 5.91 Å and none of the Cu–Eu pairs at 3.64 Å", "energy_meV_per_magnetic_atom": -2.4}, {"order": "parallel spins", "energy_meV_per_magnetic_atom": 0}]}, "structure": {"cell": {"a": 5.281, "b": 7.126, "c": 7.068, "alpha": 102.79, "beta": 97.81, "gamma": 90.55}, "sites": [["Eu", "2i", 0.2016, 0.4352, 0.2693], ["Cu", "2i", 0.1789, 0.9068, 0.1514], ["P", "2i", 0.2864, 0.885, 0.6703], ["P", "2i", 0.3162, 0.3012, 0.7707], ["O", "2i", 0.0805, 0.8788, 0.8043], ["O", "2i", 0.1049, 0.3155, 0.9018], ["O", "2i", 0.2236, 0.7516, 0.4734], ["O", "2i", 0.2772, 0.0958, 0.6223], ["O", "2i", 0.2869, 0.4485, 0.6436], ["O", "2i", 0.4166, 0.6849, 0.1139], ["O", "2i", 0.4443, 0.1304, 0.2249]], "relaxed_in": "r²SCAN", "starting_structure": "a guess, made by putting other elements into another crystal's structure, and relaxing or resizing it with learned potentials"}, "ground_state": {"method": "r²SCAN", "program": "dft", "energy_above_hull_meV_per_atom": 0}, "notes_on_the_results": {"notes": ["By their coarse meshes of k-points, the list's energies can be several meV off.", "The magnetic order is undecided, since the lowest states are too close to rank with confidence. One of them has opposed spins and no net moment, and the values are for another. Spins are parallel out to 3.18 Å, and opposed in all of the Cu–Eu pairs at 3.64 Å and in all at 3.67 Å.", "This is the lowest state found from 35 collinear starts. The list's distances and energies, per Eu or Cu atom, are from rougher runs with fewer k-points, on the structure relaxed from parallel spins. With the full k-points, and relaxed only where that promised a gain, this state lies 3.6 meV per Eu or Cu atom below parallel spins. Relaxing this order promised next to no gain, so its structure is the one to which the parallel start relaxed. The list leaves out further states, from −2.3 up.", "The ground state's Fermi level lies about 0.3 eV below a gap of about 2.7 eV, with 2 holes between them for every 22 atoms. It is a half-metal, with its gap in the minority spin."]}}